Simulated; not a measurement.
{"material": "P-4m2 AlInAs₂(100) [zincblende (110)] on F-43m ZnTe(110)", "family": "junctions of semiconductors and insulators", "design": {"substrate": "ZnTe", "film": "AlInAs2", "fit": 1}, "method": "One abrupt interface between two stoichiometric slabs in vacuum, at 0 K, with the film strained to the substrate. Indices are on the axes of each space group's standard setting. Each crystal was relaxed beforehand in r²SCAN+rVV10 in VASP. The learned potential PET-MAD ranked its faces and endings, and with D3 chose the arrangement, and but for magnetic metals and some other magnets set the film's thinning and inner displacements and each slab's far face, which DFT holds as they are. r²SCAN+rVV10 in our DFT code (PAW, 480 eV, dipole correction) relaxed up to 6 Å on each side of the interface, and the same atoms of each slab alone, for up to three pairs of endings. The values are those of the pair with the highest work of separation less the cost of its two cuts, which is the potential's less what the bare slabs gain in DFT. Band edges are those of the unstrained bulk crystals in HSE06, plus any spin–orbit shift from r²SCAN in VASP, lined up by the atoms' potentials in each slab's middle, and followed to the interface along any field there.", "check_against_measurements": {"summary": "The valence offsets were compared with published measurements on 103 pairs, whatever face was measured, and the conduction offsets on 40, many of them derived from measured gaps. They were 0.91 and 0.93 eV off (root mean square). Half of the valence offsets were within 0.38 eV, but 19 missed by over 1 eV, and the worst by 3.9 eV. Sorted afterwards, those with a face that is said to be made neutral by a partly filled plane, or with a warning of a field, did no better than predicting no change, and those with a gap of over 6 eV were about 1.2 eV off. The work and the dipole are unchecked. About a fifth of the library was added after this comparison: most of its magnets, ordered alloys and semimetals, every crystal of over 24 atoms, and those with Pr, Nd or a noble gas.", "properties": {"valence offset": {"bar": "missed, with a mean error in a change of 0.92 eV, against a bar of 0.35 and 1.76 for predicting no change", "least_change_taken_as_resolved": "0.95 eV"}, "conduction offset": {"bar": "missed, with a mean error in a change of 0.70 eV, against a bar of 0.35 and 1.42 for predicting no change", "least_change_taken_as_resolved": "0.95 eV"}}}, "known_limit": "Our DFT code often warns that a k-mesh, which is shifted off Γ, lacks the crystal's symmetry. For 107 bulk crystals with that warning, the HSE06 gaps were within 0.1 eV of VASP's. Its effect on the slabs is untested.", "warnings": ["Under this face, AlInAs₂'s ordered cell has planes with unlike shares of In and Al, where a random alloy's are alike. So its bare levels and the values belong to this ordering and ending, and needn't be the alloy's.", "AlInAs₂ is a small ordered cell, which stands for a crystal whose mixed atoms are usually disordered. Its gap and band edges may differ from a random one's by a few tenths of an eV.", "Nothing tests how far the two crystals would react in time, or whether this interface could be grown. Other faces, endings or oxygen contents can give very different values."], "substrate": {"formula": "ZnTe", "space_group": "F-43m", "lattice_lengths_A": [6.085, 6.085, 6.085], "face": "(110)", "cells_in_the_ending": 1, "outer_planes_before_relaxing": "ZnTe, ZnTe at 2.2 Å", "on_the_relaxed_bare_face": "each element's outermost atom lies at a depth of 0.0 Å for Te and 0.7 Å for Zn", "hse06_gap_eV": 2.03, "r2scan_rvv10_gap_without_spin_orbit_coupling_eV": 1.83, "spin_orbit_coupling_included": true, "bare_ionisation_energy_eV": 5.37, "bare_electron_affinity_eV": 3.34}, "film": {"formula": "AlInAs2", "space_group": "P-4m2", "lattice_lengths_A": [4.14, 4.14, 5.898], "face": "(100)", "cells_in_the_ending": 1, "outer_planes_before_relaxing": "AlAs, InAs at 2.1 Å", "on_the_relaxed_bare_face": "each element's outermost atom lies at a depth of 0.0 Å for As, 0.7 Å for Al and 2.2 Å for In", "note": "The lattice lengths are the unstrained crystal's, and the bare levels the strained film's.", "hse06_gap_eV": 1.4, "r2scan_rvv10_gap_without_spin_orbit_coupling_eV": 1.22, "spin_orbit_coupling_included": true, "bare_ionisation_energy_eV": 5.56, "bare_electron_affinity_eV": 4.16}, "fit": "1 cell of AlInAs₂(100) on 1 of ZnTe(110), with [010] along [1-10], in 26.2 Å² and 42 atoms; the film is strained by +3.9% and +3.2% in the plane and −2.1% along its normal", "values": {"valence_offset_eV": -0.08, "conduction_offset_eV": -0.71, "work_of_separation_J_per_m2": 1.3, "shortest_distance_across_A": 2.42, "interface_dipole_eV": 0.11, "alignment": "between types I and II, as the two valence edges are nearly level"}, "standard_errors": {}, "definitions": {"valence_offset_eV": "The film's valence edge less the substrate's.", "conduction_offset_eV": "The film's conduction edge less the substrate's.", "work_of_separation_J_per_m2": "The energy to part the interface into two relaxed slabs, with the film still strained.", "shortest_distance_across_A": "The shortest distance between an atom of the substrate and one of the film.", "interface_dipole_eV": "How far joining raises the film's levels against the substrate's, from where a common vacuum level puts them."}, "search": ["the learned potential PET-MAD, with D3's dispersion, relaxed 32 placings of 2 pairs of endings, and has a work of separation of 1.36 J/m² for this one", "ZnTe ends, before relaxing and in one cell of its face, in ZnTe, ZnTe at 2.2 Å", "AlInAs₂ ends, before relaxing and in one cell of its face, in AlAs, InAs at 2.1 Å", "AlInAs₂'s indices are on its ordered cell's axes, and its (100) is the (110) face of its parent zincblende"], "other_endings": ["in the same DFT with AlInAs₂ ending in InAs, AlAs at 2.1 Å, which ranks 0.19 J/m² behind: valence offset −0.16 eV, conduction offset −0.79 eV, dipole −0.09 eV and work of separation 1.12 J/m², with a bare ionisation energy of 5.43 eV for AlInAs₂ and As–Zn nearest across (its joined cell's furthest atom, of In, moved 0.14 Å)"], "bonding": "shortest distance across 2.42 Å (As–Zn, the film's atom first); contacts within 1.17 times their covalent radii and 0.7 Å of both atoms' shortest: As–Zn 3.8 per nm² at 2.42 Å, Al–Te 3.8 per nm² at 2.69 Å", "structure": {"cell_A": [[4.303, 0.0, 0.0], [0.0, 6.085, 0.0], [0.0, 0.0, 56.0]], "symbols": "Zn Te Zn Te Zn Te Zn Te Zn Te Zn Te Zn Te Zn Te Zn Te In As Al As In As Al As In As Al As In As Al As In As Al As In As Al As", "substrate_atoms": 18, "positions_from_the_learned_potential_A": [[4.3, 5.62, 7.8], [2.15, 4.4, 7.08], [2.15, 3.06, 9.34], [4.3, 1.53, 9.44], [0.0, 6.07, 11.59], [2.15, 4.55, 11.55], [2.15, 3.04, 13.71], [0.0, 1.52, 13.71], [0.0, 0.0, 15.86], [2.15, 4.56, 15.86], [2.15, 3.04, 18.01], [0.0, 1.52, 18.01], [4.3, 6.08, 20.16], [2.15, 4.56, 20.17], [2.15, 3.04, 22.31], [4.3, 1.51, 22.3], [4.29, 0.1, 24.54], [2.14, 4.58, 24.47], [4.28, 5.57, 48.28], [2.13, 4.23, 48.92], [2.14, 2.96, 46.81], [4.29, 1.62, 46.78], [4.28, 6.0, 44.7], [2.13, 4.38, 44.73], [2.13, 2.97, 42.7], [4.28, 1.63, 42.7], [4.28, 6.01, 40.67], [2.13, 4.41, 40.67], [2.13, 2.97, 38.65], [4.28, 1.63, 38.64], [4.28, 6.01, 36.62], [2.13, 4.41, 36.62], [2.13, 2.97, 34.59], [4.28, 1.63, 34.59], [4.28, 6.01, 32.56], [2.13, 4.41, 32.56], [2.13, 2.97, 30.55], [4.28, 1.62, 30.53], [4.29, 6.02, 28.49], [2.13, 4.42, 28.54], [2.14, 2.92, 26.59], [4.29, 1.61, 26.43]], "relaxed_positions_A": [[4.3, 5.62, 7.8], [2.15, 4.4, 7.08], [2.15, 3.06, 9.34], [4.3, 1.53, 9.44], [0.0, 6.07, 11.59], [2.15, 4.55, 11.55], [2.15, 3.04, 13.71], [0.0, 1.52, 13.71], [0.0, 0.0, 15.86], [2.15, 4.56, 15.86], [2.15, 3.04, 18.01], [0.0, 1.52, 18.01], [4.3, 6.08, 20.16], [2.15, 4.56, 20.17], [2.15, 3.04, 22.31], [4.3, 1.51, 22.3], [4.29, 0.1, 24.54], [2.14, 4.58, 24.47], [4.28, 5.57, 48.28], [2.13, 4.23, 48.92], [2.14, 2.96, 46.81], [4.29, 1.62, 46.78], [4.28, 6.0, 44.7], [2.13, 4.38, 44.73], [2.13, 2.97, 42.7], [4.28, 1.63, 42.7], [4.28, 6.01, 40.67], [2.13, 4.41, 40.67], [2.13, 2.97, 38.65], [4.28, 1.63, 38.64], [4.28, 6.01, 36.62], [2.13, 4.41, 36.62], [2.13, 2.97, 34.59], [4.28, 1.63, 34.59], [4.28, 6.01, 32.56], [2.13, 4.41, 32.56], [2.13, 2.97, 30.55], [4.28, 1.62, 30.53], [4.29, 6.02, 28.49], [2.13, 4.42, 28.54], [2.14, 2.92, 26.59], [4.29, 1.61, 26.43]], "largest_force_eV_per_A": 0.079}, "run_times": ["structure search with the learned potential PET-MAD and D3 (42 atoms): 116 s on 16 vCPUs (AMD EPYC).", "r²SCAN+rVV10 potentials and edges of a bulk crystal in our DFT code, 2 runs (2 to 4 atoms): 4 s each on 16 vCPUs (AMD EPYC).", "HSE06 band edges of a bulk crystal in our DFT code, 2 runs (2 to 4 atoms): 7 to 26 s each on 16 vCPUs (AMD EPYC, Intel Xeon).", "r²SCAN+rVV10 relaxation of a slab in our DFT code, 5 runs (18 to 42 atoms): 25 to 47 s each on 16 vCPUs (AMD EPYC).", "r²SCAN+rVV10 single point of a slab in our DFT code, 5 runs (18 to 42 atoms): 12 to 46 s each on 16 vCPUs (AMD EPYC)."]}